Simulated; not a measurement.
{"material": "P6/mmm La₁₀Si₈O₃(10-10) on R-3 NaBiO₃(0001)", "family": "metals on semiconductors and insulators", "design": {"substrate": "NaBiO3", "film": "La10Si8O3", "fit": 1}, "method": "One abrupt interface between two stoichiometric slabs in vacuum, at 0 K, with the film strained to the substrate. Indices are on the axes of each space group's standard setting. Each crystal was relaxed beforehand in r²SCAN+rVV10 in VASP. The learned potential PET-MAD ranked its faces and endings, and with D3 chose the arrangement, and but for magnetic metals and some other magnets set the film's thinning and inner displacements and each slab's far face, which DFT holds as they are. r²SCAN+rVV10 in our DFT code (PAW, 480 eV, dipole correction) relaxed up to 6 Å on each side of the interface, and the same atoms of each slab alone, for up to three pairs of endings. The values are those of the pair with the highest work of separation less the cost of its two cuts, which is the potential's less what the bare slabs gain in DFT. Band edges are those of the unstrained bulk crystals in HSE06, plus any spin–orbit shift from r²SCAN in VASP, lined up by the atoms' potentials in each slab's middle, and followed to the interface along any field there.", "check_against_measurements": {"summary": "The barriers were compared with published measurements on 249 pairs, whatever face was measured and with a pair's two barriers related by its measured gap, and were 0.45 eV off for electrons and 0.53 for holes (root mean square), with the largest misses on wide gaps. Their differences between two substrates under one metal beat predicting none, though for electrons only narrowly without the gaps of over 5 eV, but those between two metals on one substrate didn't: they were 0.44 eV off against 0.38, though 70% of those measured at 0.2 eV or more had the right sign. The works were compared with those of 62 pairs, mostly from liquid drops on ceramics or glass and then raised by 28% (the median by which the solid metals' calculated surface energies exceed their liquids' measured surface tensions), and were 0.76 J/m² too high on average, most of all on nitrides, SiC and diamond, and their differences were worse than predicting none (1.04 against 0.54 J/m²). The dipole is unchecked. Where two metals' barriers were calculated to differ by 0.65 eV or more, the measured difference was typically a third of that, so a ranking of metals is the calculation's, and may not hold in real contacts. The 25 electron barriers that were calculated at 0.6 eV or less, with 1.5 eV or more for holes, were 0.5 eV too low on average. About a fifth of the library was added after this comparison: most of its magnets, ordered alloys and semimetals, every crystal of over 24 atoms, and those with Pr, Nd or a noble gas. Eleven electron barriers with those metals, seven of them Cr's, were then 0.77 eV off, or 0.43 without Cr on BN, which was 2.2 eV too low. Three more were stopped unfinished.", "properties": {"electron barrier": {"bar": "missed, with an error in a change of substrate of 0.63 eV, against a bar of 0.40 and 1.31 for predicting no change", "least_change_taken_as_resolved": "0.65 eV"}, "hole barrier": {"bar": "missed, with an error in a change of substrate of 0.80 eV, against a bar of 0.40 and 1.71 for predicting no change", "least_change_taken_as_resolved": "0.8 eV"}}, "failed": {"a barrier's change between two metals on one substrate": "an error of 0.44 eV, against a bar of 0.40 and 0.38 for predicting no change", "work of separation": "an error in a change of 1.04 J/m², against a bar of 0.45 and 0.54 for predicting no change"}}, "known_limit": "Against measurements of liquid metals on crystals with a gap, this method's works of separation did worse than predicting no change. They are those of ideal, clean faces, and can be many times the measured ones, above all on diamond, SiC and nitrides. Our DFT code often warns that a k-mesh, which is shifted off Γ, lacks the crystal's symmetry. For 107 bulk crystals with that warning, the HSE06 gaps were within 0.1 eV of VASP's. Its effect on the slabs is untested.", "warnings": ["Nothing tests how far the two crystals would react in time, or whether this interface could be grown. Other faces, endings or oxygen contents can give very different values."], "caution": "Some of these results are doubtful; see the notes after them.", "substrate": {"formula": "NaBiO3", "space_group": "R-3", "lattice_lengths_A": [5.579, 5.579, 15.631], "face": "(0001)", "cells_in_the_ending": 1, "outer_planes_before_relaxing": "Na, O₃ at 1.0 Å, Bi at 2.0 Å, Bi at 2.4 Å", "on_the_relaxed_bare_face": "each element's outermost atom lies at a depth of 0.0 Å for Na, 0.7 Å for O and 1.8 Å for Bi", "hse06_gap_eV": 2.64, "r2scan_rvv10_gap_without_spin_orbit_coupling_eV": 1.68, "spin_orbit_coupling_included": true, "bare_ionisation_energy_eV": 6.86, "bare_electron_affinity_eV": 4.23}, "film": {"formula": "La10Si8O3", "space_group": "P6/mmm", "lattice_lengths_A": [10.943, 10.943, 4.663], "face": "(10-10)", "cells_in_the_ending": 1, "outer_planes_before_relaxing": "LaO, La at 0.8 Å, Si at 1.6 Å, La₂Si₂ at 2.7 Å (the cut goes through a plane of La₂O₂, and leaves it partly filled, with LaO)", "on_the_relaxed_bare_face": "each element's outermost atom lies at a depth of 0.0 Å for La, 0.3 Å for O and 1.7 Å for Si", "note": "The lattice lengths are the unstrained crystal's, and the bare levels the strained film's.", "bare_work_function_eV": 2.37}, "fit": "2 cells of La₁₀Si₈O₃(10-10) on 4 of NaBiO₃(0001), with [0001] along [10-10], in 107.8 Å² and 244 atoms; the film is strained by +3.6% and +2.0% in the plane and −2.0% along its normal", "values": {"electron_barrier_eV": -0.48, "hole_barrier_eV": 3.11, "work_of_separation_J_per_m2": 2.67, "shortest_distance_across_A": 2.17, "interface_dipole_eV": -1.38}, "standard_errors": {"electron_barrier_eV": 0.48, "hole_barrier_eV": 0.48, "interface_dipole_eV": 0.48}, "definitions": {"electron_barrier_eV": "The substrate's conduction edge less the Fermi level.", "hole_barrier_eV": "The Fermi level less the substrate's valence edge.", "work_of_separation_J_per_m2": "The energy to part the interface into two relaxed slabs, with the film still strained.", "shortest_distance_across_A": "The shortest distance between an atom of the substrate and one of the film.", "interface_dipole_eV": "How far joining raises the film's levels against the substrate's, from where a common vacuum level puts them.", "standard_errors": "Rough allowances for tied endings, a field in a slab, charge in r²SCAN's bands or a semimetal's gap on the k-mesh. They aren't statistical, and leave out the method's own error."}, "search": ["the learned potential PET-MAD, with D3's dispersion, relaxed 64 placings of 3 pairs of endings, and has a work of separation of 2.87 J/m² for this one", "NaBiO₃ ends, before relaxing and in one cell of its face, in Na, O₃ at 1.0 Å, Bi at 2.0 Å, Bi at 2.4 Å", "La₁₀Si₈O₃ ends, before relaxing and in one cell of its face, in LaO, La at 0.8 Å, Si at 1.6 Å, La₂Si₂ at 2.7 Å (the cut goes through a plane of La₂O₂, and leaves it partly filled, with LaO)"], "other_endings": [], "bonding": "shortest distance across 2.17 Å (La–O, the film's atom first); contacts within 1.17 times their covalent radii and 0.7 Å of both atoms' shortest: La–O 11.1 per nm² at 2.17–2.46 Å", "structure": {"cell_A": [[0.0, 9.663, 0.0], [-11.158, 0.0, 0.0], [0.0, 0.0, 53.76]], "symbols": "Na O O O Bi Bi O O O Na Na O O O Bi Bi O O O Na Na O O O Bi Bi O O O Na Na O O O Bi Bi O O O Na Na O O O Bi Bi O O O Na Na O O O Bi Bi O O O Na Na O O O Bi Bi O O O Na Na O O O Bi Bi O O O Na Na O O O Bi Bi O O O Na Na O O O Bi Bi O O O Na Na O O O Bi Bi O O O Na Na O O O Bi Bi O O O Na Na O O O Bi Bi O O O Na Na O O O Bi Bi O O O Na Na O O O Bi Bi O O O Na Na O O O Bi Bi O O O Na La O La Si Si Si La La La La Si Si O La La Si Si Si La La La O O La Si Si Si La La La La Si Si O La La Si Si Si La La O La O La Si Si Si La La La La Si Si O La La Si Si Si La La La O O La Si Si Si La La La La Si Si O La La Si Si Si La La O", "substrate_atoms": 160, "positions_from_the_learned_potential_A": [[-2.79, 4.83, 7.11], [-1.76, 2.98, 7.84], [-4.49, 1.81, 7.84], [-2.11, 0.04, 7.84], [-5.58, 3.22, 8.94], [-2.79, 1.61, 9.11], [-6.58, 1.85, 10.21], [-3.89, 3.04, 10.21], [-6.26, 4.78, 10.21], [-5.58, 9.66, 11.23], [-5.58, 3.22, 12.1], [-4.61, 1.36, 13.09], [-1.66, 0.16, 13.09], [-2.1, 3.31, 13.09], [-2.79, 1.61, 14.1], [-5.58, 0.0, 14.45], [-3.76, 0.25, 15.47], [-1.13, 1.45, 15.47], [-3.48, 3.13, 15.47], [-5.58, 3.22, 16.46], [-2.79, 1.61, 17.31], [-4.61, 4.58, 18.3], [-7.24, 3.38, 18.3], [-4.89, 1.7, 18.3], [-5.58, 0.0, 19.31], [-5.58, 3.22, 19.66], [-3.76, 3.47, 20.68], [-6.71, 4.67, 20.68], [-6.27, 1.52, 20.68], [-2.81, 1.58, 21.52], [-2.76, 4.77, 22.33], [-1.81, 3.2, 23.83], [-4.54, 1.63, 23.5], [-1.89, 0.24, 23.3], [-5.45, 3.22, 24.72], [-2.75, 1.51, 24.74], [-6.56, 1.71, 26.36], [-3.98, 3.35, 27.4], [-6.29, 5.05, 26.31], [-5.56, 9.66, 25.11], [-5.58, 9.66, 7.11], [-4.55, 7.81, 7.84], [-7.28, 6.64, 7.84], [-4.9, 4.87, 7.84], [-8.37, 8.05, 8.94], [-5.58, 6.44, 9.11], [-9.37, 6.68, 10.21], [-6.68, 7.87, 10.21], [-9.05, 9.61, 10.21], [-8.37, 4.83, 11.23], [-8.37, 8.05, 12.1], [-7.4, 6.19, 13.09], [-4.45, 5.0, 13.09], [-4.89, 8.14, 13.09], [-5.58, 6.44, 14.1], [-8.37, 4.83, 14.45], [-6.55, 5.08, 15.47], [-3.92, 6.28, 15.47], [-6.27, 7.96, 15.47], [-8.37, 8.05, 16.46], [-5.58, 6.44, 17.31], [-7.4, 9.41, 18.3], [-10.03, 8.22, 18.3], [-7.68, 6.53, 18.3], [-8.37, 4.83, 19.31], [-8.37, 8.05, 19.66], [-6.55, 8.31, 20.68], [-9.5, 9.5, 20.68], [-9.06, 6.35, 20.68], [-5.57, 6.46, 21.66], [-5.73, 0.04, 22.34], [-4.93, 7.96, 23.6], [-7.49, 6.49, 23.93], [-4.74, 5.13, 23.72], [-8.42, 8.11, 24.95], [-5.65, 6.55, 24.96], [-9.47, 6.76, 26.23], [-6.68, 7.97, 26.12], [-9.06, 0.02, 26.21], [-8.36, 4.9, 25.57], [-8.37, 4.83, 7.11], [-7.34, 2.98, 7.84], [-10.07, 1.81, 7.84], [-7.69, 0.04, 7.84], [-11.16, 3.22, 8.94], [-8.37, 1.61, 9.11], [-1.0, 1.85, 10.21], [-9.47, 3.04, 10.21], [-0.68, 4.78, 10.21], [-0.0, 9.66, 11.23], [-0.0, 3.22, 12.1], [-10.19, 1.36, 13.09], [-7.24, 0.16, 13.09], [-7.68, 3.31, 13.09], [-8.37, 1.61, 14.1], [-0.0, 0.0, 14.45], [-9.34, 0.25, 15.47], [-6.71, 1.45, 15.47], [-9.06, 3.13, 15.47], [-11.16, 3.22, 16.46], [-8.37, 1.61, 17.31], [-10.19, 4.58, 18.3], [-1.66, 3.38, 18.3], [-10.47, 1.7, 18.3], [-0.0, 0.0, 19.31], [0.0, 3.22, 19.66], [-9.34, 3.47, 20.68], [-1.13, 4.67, 20.68], [-0.69, 1.52, 20.68], [-8.38, 1.64, 21.69], [-8.36, 4.85, 22.47], [-7.39, 3.13, 23.93], [-9.97, 1.77, 23.77], [-7.6, 0.11, 23.87], [-11.07, 3.21, 24.8], [-8.31, 1.65, 25.17], [-0.86, 1.98, 26.21], [-9.44, 3.06, 26.19], [-0.8, 4.82, 26.11], [-11.04, 0.1, 27.01], [-0.0, 9.66, 7.11], [-10.13, 7.81, 7.84], [-1.7, 6.64, 7.84], [-10.48, 4.87, 7.84], [-2.79, 8.05, 8.94], [-11.16, 6.44, 9.11], [-3.79, 6.68, 10.21], [-1.1, 7.87, 10.21], [-3.47, 9.61, 10.21], [-2.79, 4.83, 11.23], [-2.79, 8.05, 12.1], [-1.82, 6.19, 13.09], [-10.03, 5.0, 13.09], [-10.47, 8.14, 13.09], [0.0, 6.44, 14.1], [-2.79, 4.83, 14.45], [-0.97, 5.08, 15.47], [-9.5, 6.28, 15.47], [-0.69, 7.96, 15.47], [-2.79, 8.05, 16.46], [-0.0, 6.44, 17.31], [-1.82, 9.41, 18.3], [-4.45, 8.22, 18.3], [-2.1, 6.53, 18.3], [-2.79, 4.83, 19.31], [-2.79, 8.05, 19.66], [-0.97, 8.31, 20.68], [-3.92, 9.5, 20.68], [-3.48, 6.35, 20.68], [-11.14, 6.45, 21.64], [-10.96, 0.07, 22.5], [-10.18, 7.91, 23.79], [-1.56, 6.41, 23.58], [-10.24, 4.92, 23.92], [-2.75, 8.11, 24.14], [-11.15, 6.5, 25.04], [-3.98, 6.56, 26.37], [-1.11, 7.98, 26.06], [-4.09, 9.47, 26.84], [-2.82, 5.0, 25.06], [-8.03, 8.24, 46.65], [-8.6, 5.81, 46.48], [-10.83, 5.82, 45.86], [-5.64, 8.24, 45.03], [-9.89, 8.23, 44.16], [-1.15, 8.23, 44.31], [-3.63, 5.82, 44.08], [-7.58, 5.82, 44.02], [-11.15, 5.82, 42.15], [-5.52, 8.24, 42.02], [-8.65, 8.24, 42.09], [-2.35, 8.23, 42.2], [-5.31, 5.82, 42.15], [-7.65, 5.84, 40.17], [-3.48, 5.8, 40.17], [-1.18, 8.23, 40.1], [-9.95, 8.25, 40.11], [-5.56, 8.24, 39.0], [-11.14, 5.82, 38.22], [-2.77, 8.24, 37.49], [-8.35, 8.24, 37.49], [-2.78, 5.82, 37.49], [-8.35, 5.82, 37.49], [-5.56, 5.82, 36.75], [-11.14, 8.23, 35.97], [-4.37, 8.25, 34.87], [-6.76, 8.22, 34.87], [-9.06, 5.8, 34.81], [-2.07, 5.84, 34.81], [-5.56, 5.82, 32.7], [-11.12, 8.24, 32.95], [-3.18, 8.22, 32.82], [-7.94, 8.24, 32.77], [-11.08, 5.83, 33.27], [-2.02, 5.82, 30.78], [-9.03, 5.86, 30.66], [-6.75, 8.22, 30.7], [-4.37, 8.23, 30.76], [-11.04, 8.29, 30.07], [-4.98, 5.25, 28.14], [-2.65, 8.05, 27.72], [-2.66, 5.7, 28.73], [-8.03, 3.41, 46.65], [-8.6, 0.98, 46.48], [-10.83, 0.99, 45.86], [-5.64, 3.41, 45.03], [-9.89, 3.4, 44.16], [-1.15, 3.4, 44.31], [-3.63, 0.99, 44.08], [-7.58, 0.99, 44.02], [-11.15, 0.99, 42.15], [-5.52, 3.41, 42.02], [-8.65, 3.41, 42.09], [-2.35, 3.4, 42.2], [-5.31, 0.99, 42.15], [-7.65, 1.01, 40.17], [-3.48, 0.97, 40.17], [-1.18, 3.4, 40.1], [-9.95, 3.41, 40.11], [-5.56, 3.4, 39.0], [-11.14, 0.99, 38.22], [-2.77, 3.41, 37.49], [-8.35, 3.41, 37.49], [-2.78, 0.99, 37.49], [-8.35, 0.99, 37.49], [-5.56, 0.99, 36.75], [-11.14, 3.4, 35.97], [-4.37, 3.41, 34.87], [-6.76, 3.39, 34.87], [-9.06, 0.97, 34.81], [-2.07, 1.01, 34.81], [-5.55, 0.98, 32.69], [-11.12, 3.4, 32.99], [-3.13, 3.41, 32.87], [-7.96, 3.4, 32.76], [-11.14, 0.98, 33.35], [-1.98, 0.94, 30.74], [-8.97, 0.96, 30.6], [-6.72, 3.41, 30.71], [-4.36, 3.4, 30.88], [-10.82, 3.39, 30.17], [-4.98, 1.33, 28.09], [-1.72, 3.38, 27.86], [-2.51, 1.15, 28.72]], "relaxed_positions_A": [[-2.79, 4.83, 7.11], [-1.76, 2.98, 7.84], [-4.49, 1.81, 7.84], [-2.11, 0.04, 7.84], [-5.58, 3.22, 8.94], [-2.79, 1.61, 9.11], [-6.58, 1.85, 10.21], [-3.89, 3.04, 10.21], [-6.26, 4.78, 10.21], [-5.58, 9.66, 11.23], [-5.58, 3.22, 12.1], [-4.61, 1.36, 13.09], [-1.66, 0.16, 13.09], [-2.1, 3.31, 13.09], [-2.79, 1.61, 14.1], [-5.58, 0.0, 14.45], [-3.76, 0.25, 15.47], [-1.13, 1.45, 15.47], [-3.48, 3.13, 15.47], [-5.58, 3.22, 16.46], [-2.79, 1.61, 17.31], [-4.61, 4.58, 18.3], [-7.24, 3.38, 18.3], [-4.89, 1.7, 18.3], [-5.58, 0.0, 19.31], [-5.58, 3.22, 19.66], [-3.76, 3.47, 20.68], [-6.71, 4.67, 20.68], [-6.27, 1.52, 20.68], [-2.81, 1.58, 21.6], [-2.78, 4.77, 22.36], [-1.86, 3.17, 23.84], [-4.54, 1.6, 23.56], [-1.9, 0.22, 23.35], [-5.45, 3.23, 24.74], [-2.74, 1.48, 24.81], [-6.51, 1.75, 26.31], [-3.96, 3.33, 27.34], [-6.27, 5.03, 26.3], [-5.58, 9.66, 25.12], [-5.58, 9.66, 7.11], [-4.55, 7.81, 7.84], [-7.28, 6.64, 7.84], [-4.9, 4.87, 7.84], [-8.37, 8.05, 8.94], [-5.58, 6.44, 9.11], [-9.37, 6.68, 10.21], [-6.68, 7.87, 10.21], [-9.05, 9.61, 10.21], [-8.37, 4.83, 11.23], [-8.37, 8.05, 12.1], [-7.4, 6.19, 13.09], [-4.45, 5.0, 13.09], [-4.89, 8.14, 13.09], [-5.58, 6.44, 14.1], [-8.37, 4.83, 14.45], [-6.55, 5.08, 15.47], [-3.92, 6.28, 15.47], [-6.27, 7.96, 15.47], [-8.37, 8.05, 16.46], [-5.58, 6.44, 17.31], [-7.4, 9.41, 18.3], [-10.03, 8.22, 18.3], [-7.68, 6.53, 18.3], [-8.37, 4.83, 19.31], [-8.37, 8.05, 19.66], [-6.55, 8.31, 20.68], [-9.5, 9.5, 20.68], [-9.06, 6.35, 20.68], [-5.57, 6.46, 21.7], [-5.71, 0.05, 22.37], [-4.94, 7.97, 23.61], [-7.49, 6.48, 23.94], [-4.73, 5.15, 23.72], [-8.42, 8.12, 24.94], [-5.64, 6.55, 24.97], [-9.48, 6.79, 26.25], [-6.67, 7.96, 26.12], [-9.02, 0.04, 26.23], [-8.35, 4.92, 25.59], [-8.37, 4.83, 7.11], [-7.34, 2.98, 7.84], [-10.07, 1.81, 7.84], [-7.69, 0.04, 7.84], [-11.16, 3.22, 8.94], [-8.37, 1.61, 9.11], [-1.0, 1.85, 10.21], [-9.47, 3.04, 10.21], [-0.68, 4.78, 10.21], [-0.0, 9.66, 11.23], [0.0, 3.22, 12.1], [-10.19, 1.36, 13.09], [-7.24, 0.16, 13.09], [-7.68, 3.31, 13.09], [-8.37, 1.61, 14.1], [0.0, 0.0, 14.45], [-9.34, 0.25, 15.47], [-6.71, 1.45, 15.47], [-9.06, 3.13, 15.47], [-11.16, 3.22, 16.46], [-8.37, 1.61, 17.31], [-10.19, 4.58, 18.3], [-1.66, 3.38, 18.3], [-10.47, 1.7, 18.3], [0.0, 0.0, 19.31], [0.0, 3.22, 19.66], [-9.34, 3.47, 20.68], [-1.13, 4.67, 20.68], [-0.69, 1.52, 20.68], [-8.38, 1.64, 21.73], [-8.35, 4.84, 22.49], [-7.38, 3.14, 23.91], [-9.95, 1.78, 23.73], [-7.59, 0.12, 23.86], [-11.07, 3.21, 24.75], [-8.3, 1.67, 25.16], [-0.84, 1.96, 26.18], [-9.44, 3.08, 26.15], [-0.8, 4.81, 26.08], [-11.02, 0.08, 27.01], [-0.0, 9.66, 7.11], [-10.13, 7.81, 7.84], [-1.7, 6.64, 7.84], [-10.48, 4.87, 7.84], [-2.79, 8.05, 8.94], [-11.16, 6.44, 9.11], [-3.79, 6.68, 10.21], [-1.1, 7.87, 10.21], [-3.47, 9.61, 10.21], [-2.79, 4.83, 11.23], [-2.79, 8.05, 12.1], [-1.82, 6.19, 13.09], [-10.03, 5.0, 13.09], [-10.47, 8.14, 13.09], [0.0, 6.44, 14.1], [-2.79, 4.83, 14.45], [-0.97, 5.08, 15.47], [-9.5, 6.28, 15.47], [-0.69, 7.96, 15.47], [-2.79, 8.05, 16.46], [0.0, 6.44, 17.31], [-1.82, 9.41, 18.3], [-4.45, 8.22, 18.3], [-2.1, 6.53, 18.3], [-2.79, 4.83, 19.31], [-2.79, 8.05, 19.66], [-0.97, 8.31, 20.68], [-3.92, 9.5, 20.68], [-3.48, 6.35, 20.68], [-11.14, 6.44, 21.68], [-10.98, 0.06, 22.52], [-10.17, 7.91, 23.78], [-1.58, 6.41, 23.58], [-10.26, 4.93, 23.88], [-2.76, 8.09, 24.15], [-11.14, 6.51, 25.04], [-3.96, 6.56, 26.34], [-1.14, 8.02, 26.01], [-4.09, 9.46, 26.81], [-2.83, 4.97, 25.1], [-8.07, 8.24, 46.65], [-8.64, 5.8, 46.48], [-10.87, 5.81, 45.87], [-5.68, 8.23, 45.03], [-9.93, 8.23, 44.17], [-1.19, 8.22, 44.31], [-3.67, 5.82, 44.09], [-7.62, 5.81, 44.02], [-11.19, 5.81, 42.15], [-5.56, 8.23, 42.03], [-8.68, 8.23, 42.09], [-2.39, 8.22, 42.21], [-5.34, 5.81, 42.15], [-7.69, 5.84, 40.17], [-3.51, 5.79, 40.17], [-1.22, 8.22, 40.11], [-9.99, 8.24, 40.11], [-5.6, 8.23, 39.01], [-11.18, 5.81, 38.23], [-2.81, 8.23, 37.49], [-8.38, 8.23, 37.49], [-2.82, 5.81, 37.49], [-8.39, 5.81, 37.49], [-5.6, 5.81, 36.76], [-11.18, 8.22, 35.98], [-4.41, 8.24, 34.88], [-6.8, 8.21, 34.87], [-9.1, 5.79, 34.81], [-2.1, 5.83, 34.81], [-5.59, 5.81, 32.65], [-11.14, 8.22, 32.9], [-3.21, 8.22, 32.82], [-7.97, 8.22, 32.76], [-11.23, 5.82, 33.42], [-2.01, 5.81, 30.78], [-8.95, 5.86, 30.4], [-6.75, 8.22, 30.67], [-4.37, 8.23, 30.74], [-11.03, 8.25, 30.01], [-4.94, 5.23, 28.16], [-2.63, 8.04, 27.73], [-2.63, 5.69, 28.69], [-8.07, 3.4, 46.65], [-8.64, 0.97, 46.48], [-10.87, 0.98, 45.87], [-5.68, 3.4, 45.03], [-9.93, 3.39, 44.17], [-1.19, 3.39, 44.31], [-3.67, 0.98, 44.09], [-7.62, 0.98, 44.02], [-11.19, 0.98, 42.15], [-5.56, 3.4, 42.03], [-8.68, 3.4, 42.09], [-2.39, 3.39, 42.21], [-5.34, 0.98, 42.15], [-7.69, 1.0, 40.17], [-3.51, 0.96, 40.17], [-1.22, 3.39, 40.11], [-9.99, 3.41, 40.11], [-5.6, 3.4, 39.01], [-11.18, 0.98, 38.23], [-2.81, 3.4, 37.49], [-8.38, 3.4, 37.49], [-2.82, 0.98, 37.49], [-8.39, 0.98, 37.49], [-5.6, 0.98, 36.76], [-11.18, 3.39, 35.98], [-4.41, 3.4, 34.88], [-6.8, 3.38, 34.87], [-9.1, 0.96, 34.81], [-2.1, 1.0, 34.81], [-5.58, 0.98, 32.65], [-11.14, 3.39, 32.96], [-3.17, 3.4, 32.87], [-7.99, 3.39, 32.76], [-11.21, 0.97, 33.43], [-1.98, 0.94, 30.73], [-8.92, 0.96, 30.47], [-6.74, 3.4, 30.69], [-4.35, 3.37, 30.84], [-10.81, 3.4, 30.15], [-4.92, 1.32, 28.11], [-1.68, 3.38, 27.85], [-2.48, 1.12, 28.68]], "largest_force_eV_per_A": 0.066}, "notes_on_the_results": {"warnings": ["The Fermi level has reached r²SCAN's own conduction band, whose carriers hold it back, so the barriers are less sure. The edges are read just behind the relaxed atoms.", "A negative barrier's size isn't reliable, since the edges were corrected after the charge had settled, and the k-mesh misses the band's extremum. It means that there is little or no barrier, and that the other is about the gap.", "The joined cell has rearranged, moving an atom of Na in NaBiO₃ by 1.8 Å, and another search could end elsewhere.", "The crystals have begun to react or mix, and the values include that. These atoms have lost at least half of their shortest bonds to their own crystal, and are bonded to the other: 2 O of NaBiO₃ (from Bi to La) and 1 La of La₁₀Si₈O₃ (from Si to O)."]}, "run_times": ["structure search with the learned potential PET-MAD and D3 (244 atoms): 1,090 s on 16 vCPUs (AMD EPYC).", "r²SCAN+rVV10 potentials and edges of a bulk crystal in our DFT code (10 atoms): 9 s on 16 vCPUs (AMD EPYC).", "HSE06 band edges of a bulk crystal in our DFT code (10 atoms): 9 s on 16 vCPUs (AMD EPYC).", "r²SCAN+rVV10 relaxation of a slab in our DFT code, 2 runs (160 to 244 atoms): 78 to 948 s each on 16 vCPUs (AMD EPYC, Intel Xeon).", "r²SCAN+rVV10 single point of a slab in our DFT code (244 atoms): 418 s on 60 vCPUs (AMD EPYC).", "r²SCAN+rVV10 single point of a slab in our DFT code (160 atoms): 177 s on 16 vCPUs (AMD EPYC).", "r²SCAN+rVV10 relaxation of a slab in our DFT code (84 atoms): 648 s on 16 vCPUs (AMD EPYC).", "r²SCAN+rVV10 single point of a slab in our DFT code (84 atoms): 482 s on 16 vCPUs (AMD EPYC)."]}